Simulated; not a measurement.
{"material": "C2/c Ta₂O₅(111) on P-42₁m AgYTe₂(100)", "family": "junctions of semiconductors and insulators", "design": {"substrate": "AgYTe2", "film": "Ta2O5", "fit": 1}, "method": "One abrupt interface between two stoichiometric slabs in vacuum, at 0 K, with the film strained to the substrate. Indices are on the axes of each space group's standard setting. Each crystal was relaxed beforehand in r²SCAN+rVV10 in VASP. The learned potential PET-MAD ranked its faces and endings, and with D3 chose the arrangement, and but for magnetic metals and some other magnets set the film's thinning and inner displacements and each slab's far face, which DFT holds as they are. r²SCAN+rVV10 in our DFT code (PAW, 480 eV, dipole correction) relaxed up to 6 Å on each side of the interface, and the same atoms of each slab alone, for up to three pairs of endings. The values are those of the pair with the highest work of separation less the cost of its two cuts, which is the potential's less what the bare slabs gain in DFT. Band edges are those of the unstrained bulk crystals in HSE06, plus any spin–orbit shift from r²SCAN in VASP, lined up by the atoms' potentials in each slab's middle, and followed to the interface along any field there.", "check_against_measurements": {"summary": "The valence offsets were compared with published measurements on 103 pairs, whatever face was measured, and the conduction offsets on 40, many of them derived from measured gaps. They were 0.91 and 0.93 eV off (root mean square). Half of the valence offsets were within 0.38 eV, but 19 missed by over 1 eV, and the worst by 3.9 eV. Sorted afterwards, those with a face that is said to be made neutral by a partly filled plane, or with a warning of a field, did no better than predicting no change, and those with a gap of over 6 eV were about 1.2 eV off. The work and the dipole are unchecked. About a fifth of the library was added after this comparison: most of its magnets, ordered alloys and semimetals, every crystal of over 24 atoms, and those with Pr, Nd or a noble gas.", "properties": {"valence offset": {"bar": "missed, with a mean error in a change of 0.92 eV, against a bar of 0.35 and 1.76 for predicting no change", "least_change_taken_as_resolved": "0.95 eV"}, "conduction offset": {"bar": "missed, with a mean error in a change of 0.70 eV, against a bar of 0.35 and 1.42 for predicting no change", "least_change_taken_as_resolved": "0.95 eV"}}}, "known_limit": "Our DFT code often warns that a k-mesh, which is shifted off Γ, lacks the crystal's symmetry. For 107 bulk crystals with that warning, the HSE06 gaps were within 0.1 eV of VASP's. Its effect on the slabs is untested.", "warnings": ["This is the B form of Ta₂O₅, which is made under pressure, and not the form of usual films.", "Nothing tests how far the two crystals would react in time, or whether this interface could be grown. Other faces, endings or oxygen contents can give very different values."], "caution": "Some of these results are doubtful; see the notes after them.", "substrate": {"formula": "AgYTe2", "space_group": "P-42_1m", "lattice_lengths_A": [7.124, 7.124, 4.634], "face": "(100)", "cells_in_the_ending": 1, "outer_planes_before_relaxing": "Te, AgY at 1.4 Å, Te at 2.9 Å", "on_the_relaxed_bare_face": "each element's outermost atom lies at a depth of 0.0 Å for Te, 1.6 Å for Y and 2.1 Å for Ag", "hse06_gap_eV": 1.44, "r2scan_rvv10_gap_without_spin_orbit_coupling_eV": 1.08, "spin_orbit_coupling_included": true, "bare_ionisation_energy_eV": 5.85, "bare_electron_affinity_eV": 4.41}, "film": {"formula": "Ta2O5", "space_group": "C2/c", "lattice_lengths_A": [12.798, 4.838, 5.511], "face": "(111)", "cells_in_the_ending": 1, "outer_planes_before_relaxing": "O₂, Ta₂O₂ at 0.8 Å, O₂ at 1.3 Å, Ta₂O₂ at 1.9 Å", "on_the_relaxed_bare_face": "each element's outermost atom lies at a depth of 0.0 Å for O and 1.0 Å for Ta", "note": "The lattice lengths are the unstrained crystal's, and the bare levels the strained film's.", "hse06_gap_eV": 4.69, "r2scan_rvv10_gap_without_spin_orbit_coupling_eV": 3.68, "spin_orbit_coupling_included": true, "bare_ionisation_energy_eV": 8.4, "bare_electron_affinity_eV": 3.71}, "fit": "2 cells of Ta₂O₅(111) on 3 of AgYTe₂(100), with [01-1] along [010], in 99.0 Å² and 252 atoms; the film is strained by +3.2% and −4.2% in the plane and −0.7% along its normal", "values": {"valence_offset_eV": -3.75, "conduction_offset_eV": -0.5, "work_of_separation_J_per_m2": 0.76, "shortest_distance_across_A": 2.15, "interface_dipole_eV": -1.2, "alignment": "staggered (type II), with the lower conduction edge in Ta₂O₅ and the higher valence edge in AgYTe₂"}, "standard_errors": {}, "definitions": {"valence_offset_eV": "The film's valence edge less the substrate's.", "conduction_offset_eV": "The film's conduction edge less the substrate's.", "work_of_separation_J_per_m2": "The energy to part the interface into two relaxed slabs, with the film still strained.", "shortest_distance_across_A": "The shortest distance between an atom of the substrate and one of the film.", "interface_dipole_eV": "How far joining raises the film's levels against the substrate's, from where a common vacuum level puts them."}, "search": ["the learned potential PET-MAD, with D3's dispersion, relaxed 32 placings, and has a work of separation of 0.89 J/m² for this one", "AgYTe₂ ends, before relaxing and in one cell of its face, in Te, AgY at 1.4 Å, Te at 2.9 Å", "Ta₂O₅ ends, before relaxing and in one cell of its face, in O₂, Ta₂O₂ at 0.8 Å, O₂ at 1.3 Å, Ta₂O₂ at 1.9 Å"], "other_endings": [], "bonding": "shortest distance across 2.15 Å (O–Y, the film's atom first); contacts within 1.17 times their covalent radii and 0.7 Å of both atoms' shortest: O–Y 5.0 per nm² at 2.15–2.40 Å, Ta–Te 3.0 per nm² at 2.77–2.95 Å", "structure": {"cell_A": [[0.0, 7.124, 0.0], [-13.901, 0.0, 0.0], [0.0, 0.0, 57.6]], "symbols": "Te Ag Y Te Te Ag Y Te Te Ag Y Te Te Ag Y Te Te Ag Y Te Te Ag Y Te Te Ag Y Te Te Ag Y Te Te Ag Y Te Te Ag Y Te Te Ag Y Te Te Ag Y Te Te Ag Y Te Te Ag Y Te Te Ag Y Te Te Ag Y Te Te Ag Y Te Te Ag Y Te Te Ag Y Te Te Ag Y Te Te Ag Y Te O O O Ta O Ta O O Ta O Ta O O O O O O Ta O Ta O O Ta O Ta O O O O O O Ta O Ta O O Ta O Ta O O O O O O Ta O Ta O O Ta O Ta O O O O O O Ta O Ta O O Ta O Ta O O O O O O Ta O Ta O O Ta O Ta O O O O O O Ta O Ta O O Ta O Ta O O O O O O Ta O Ta O O Ta O Ta O O O O O O Ta O Ta O O Ta O Ta O O O O O O Ta O Ta O O Ta O Ta O O O O O O Ta O Ta O O Ta O Ta O O O O O O Ta O Ta O O Ta O Ta O O O", "substrate_atoms": 84, "positions_from_the_learned_potential_A": [[-5.75, 2.34, 6.52], [-10.1, 0.66, 8.64], [-8.07, 3.38, 8.11], [-5.76, 5.1, 9.45], [-7.97, 1.52, 10.41], [-9.31, 3.66, 11.77], [-5.61, 7.07, 11.77], [-7.94, 5.68, 13.2], [-5.96, 2.12, 13.87], [-9.27, 0.0, 15.32], [-8.33, 3.56, 15.32], [-5.96, 5.0, 16.76], [-7.94, 1.44, 17.44], [-9.27, 3.56, 18.88], [-5.57, 0.0, 18.88], [-7.94, 5.68, 20.32], [-5.96, 2.12, 21.0], [-9.27, 0.0, 22.44], [-8.33, 3.56, 22.44], [-5.96, 5.0, 23.88], [-7.94, 1.44, 24.56], [-9.41, 3.4, 25.89], [-5.53, 0.02, 26.09], [-7.89, 5.47, 27.03], [-5.5, 2.16, 28.42], [-8.66, 0.23, 29.05], [-8.04, 3.66, 29.56], [-6.72, 6.14, 30.57], [-1.11, 2.34, 6.52], [-5.47, 0.66, 8.64], [-3.44, 3.38, 8.11], [-1.12, 5.1, 9.45], [-3.34, 1.52, 10.41], [-4.68, 3.66, 11.77], [-0.97, 7.07, 11.77], [-3.31, 5.68, 13.2], [-1.32, 2.12, 13.87], [-4.63, 0.0, 15.32], [-3.7, 3.56, 15.32], [-1.32, 5.0, 16.76], [-3.31, 1.44, 17.44], [-4.63, 3.56, 18.88], [-0.94, 0.0, 18.88], [-3.31, 5.68, 20.32], [-1.32, 2.12, 21.0], [-4.63, 0.0, 22.44], [-3.7, 3.56, 22.44], [-1.32, 5.0, 23.88], [-3.31, 1.44, 24.56], [-4.72, 3.44, 25.95], [-1.0, 0.01, 26.1], [-3.29, 5.49, 27.21], [-1.17, 2.23, 28.31], [-4.32, 6.79, 29.37], [-3.36, 3.07, 30.7], [-1.56, 5.86, 30.42], [-10.38, 2.34, 6.52], [-0.83, 0.66, 8.64], [-12.71, 3.38, 8.11], [-10.39, 5.1, 9.45], [-12.6, 1.52, 10.41], [-0.04, 3.66, 11.77], [-10.24, 7.07, 11.77], [-12.58, 5.68, 13.2], [-10.59, 2.12, 13.87], [0.0, 0.0, 15.32], [-12.96, 3.56, 15.32], [-10.59, 5.0, 16.76], [-12.58, 1.44, 17.44], [0.0, 3.56, 18.88], [-10.2, 0.0, 18.88], [-12.58, 5.68, 20.32], [-10.59, 2.12, 21.0], [0.0, 0.0, 22.44], [-12.96, 3.56, 22.44], [-10.59, 5.0, 23.88], [-12.58, 1.44, 24.56], [-0.14, 3.46, 25.95], [-10.24, 7.1, 26.06], [-12.57, 5.5, 27.35], [-10.42, 2.17, 28.27], [-12.8, 0.79, 28.61], [-12.96, 3.93, 30.05], [-10.29, 5.55, 30.44], [-4.18, 1.98, 51.08], [-7.25, 1.47, 50.89], [-6.0, 4.08, 50.43], [-4.14, 3.74, 50.22], [-9.09, 3.78, 50.24], [-4.02, 0.41, 50.02], [-10.85, 5.78, 50.61], [-7.67, 6.13, 49.69], [-7.58, 4.34, 49.29], [-9.47, 0.87, 49.1], [-7.5, 0.9, 49.27], [-5.49, 0.34, 48.88], [-4.29, 3.19, 48.52], [-6.95, 2.6, 48.32], [-6.05, 4.98, 47.75], [-8.68, 4.44, 47.59], [-7.52, 0.06, 47.1], [-5.58, 6.64, 46.84], [-10.56, 6.56, 46.89], [-5.59, 3.19, 46.84], [-5.27, 1.42, 46.46], [-9.29, 2.01, 46.36], [-9.11, 0.21, 45.92], [-4.1, 3.96, 45.92], [-9.13, 3.88, 45.9], [-7.07, 3.31, 45.57], [-5.91, 6.06, 45.15], [-8.53, 5.57, 45.02], [-7.64, 0.81, 44.43], [-10.27, 0.32, 44.3], [-9.1, 3.07, 43.87], [-7.08, 2.53, 43.6], [-5.15, 2.43, 43.6], [-7.05, 6.18, 43.55], [-6.88, 4.39, 43.09], [-3.9, 5.0, 43.07], [-10.67, 3.22, 42.62], [-5.62, 6.97, 42.57], [-10.64, 6.87, 42.57], [-8.62, 6.32, 42.3], [-7.46, 1.95, 41.87], [-10.08, 1.46, 41.74], [-9.2, 3.83, 41.15], [-4.87, 3.34, 41.02], [-10.66, 6.09, 40.59], [-8.64, 5.55, 40.32], [-6.71, 5.44, 40.32], [-8.6, 2.07, 40.27], [-8.43, 0.28, 39.81], [-5.45, 0.89, 39.8], [-5.27, 6.23, 39.34], [-7.17, 2.86, 39.29], [-5.24, 2.76, 39.3], [-10.17, 2.21, 39.02], [-9.01, 4.96, 38.59], [-4.68, 4.47, 38.46], [-10.75, 6.84, 37.87], [-6.43, 6.35, 37.74], [-5.26, 1.98, 37.32], [-10.15, 1.42, 37.05], [-8.23, 1.33, 37.02], [-10.16, 5.06, 37.01], [-10.01, 3.28, 36.52], [-7.02, 3.92, 36.5], [-6.76, 2.14, 36.11], [-8.74, 5.84, 36.01], [-6.79, 5.8, 36.05], [-4.83, 5.24, 35.71], [-10.6, 0.84, 35.32], [-6.3, 0.37, 35.15], [-5.38, 2.76, 34.58], [-8.08, 2.34, 34.53], [-6.9, 4.93, 33.89], [-4.93, 4.46, 33.69], [-9.87, 4.33, 33.62], [-4.78, 0.99, 33.64], [-4.68, 6.32, 33.2], [-8.62, 6.89, 33.16], [-8.42, 5.11, 32.7], [-10.31, 1.67, 32.68], [-8.26, 1.66, 32.89], [-6.38, 1.33, 32.61], [-4.89, 3.87, 31.93], [-8.14, 3.24, 31.73], [-11.13, 1.98, 51.08], [-0.3, 1.47, 50.89], [-12.95, 4.08, 50.43], [-11.09, 3.74, 50.22], [-2.14, 3.78, 50.24], [-10.97, 0.41, 50.02], [-3.9, 5.78, 50.61], [-0.72, 6.13, 49.69], [-0.63, 4.34, 49.29], [-2.52, 0.87, 49.1], [-0.55, 0.9, 49.27], [-12.44, 0.34, 48.88], [-11.24, 3.19, 48.52], [-13.9, 2.6, 48.32], [-13.0, 4.98, 47.75], [-1.73, 4.44, 47.59], [-0.57, 0.06, 47.1], [-12.53, 6.64, 46.84], [-3.61, 6.56, 46.89], [-12.54, 3.19, 46.84], [-12.22, 1.42, 46.46], [-2.33, 2.01, 46.36], [-2.16, 0.21, 45.92], [-11.05, 3.96, 45.92], [-2.18, 3.88, 45.9], [-0.12, 3.31, 45.57], [-12.86, 6.06, 45.15], [-1.58, 5.57, 45.02], [-0.69, 0.81, 44.43], [-3.32, 0.32, 44.3], [-2.15, 3.07, 43.87], [-0.13, 2.53, 43.6], [-12.1, 2.43, 43.6], [-0.1, 6.18, 43.55], [-13.83, 4.39, 43.09], [-10.85, 5.0, 43.07], [-3.72, 3.22, 42.62], [-12.57, 6.97, 42.57], [-3.69, 6.87, 42.57], [-1.67, 6.32, 42.3], [-0.51, 1.95, 41.87], [-3.13, 1.46, 41.74], [-2.25, 3.83, 41.15], [-11.82, 3.34, 41.02], [-3.71, 6.09, 40.59], [-1.69, 5.55, 40.32], [-13.66, 5.44, 40.32], [-1.65, 2.07, 40.27], [-1.48, 0.28, 39.81], [-12.4, 0.89, 39.8], [-12.23, 6.23, 39.34], [-0.22, 2.86, 39.29], [-12.19, 2.76, 39.3], [-3.22, 2.21, 39.02], [-2.06, 4.96, 38.59], [-11.64, 4.47, 38.46], [-3.8, 6.84, 37.87], [-13.38, 6.35, 37.74], [-12.21, 1.98, 37.32], [-3.22, 1.42, 37.03], [-1.3, 1.32, 37.02], [-3.22, 5.06, 37.02], [-3.06, 3.28, 36.53], [-0.08, 3.9, 36.55], [-13.72, 2.13, 36.14], [-1.79, 5.83, 36.03], [-13.74, 5.79, 36.07], [-11.77, 5.21, 35.72], [-3.64, 0.91, 35.26], [-13.28, 0.36, 35.17], [-12.33, 2.72, 34.61], [-1.11, 2.33, 34.52], [-13.81, 4.92, 34.08], [-11.78, 4.42, 33.73], [-2.98, 4.32, 33.83], [-11.7, 0.97, 33.7], [-11.66, 6.29, 33.25], [-1.74, 6.79, 33.4], [-1.46, 4.98, 33.03], [-3.35, 1.58, 32.44], [-1.25, 1.49, 32.95], [-13.36, 1.2, 32.53], [-12.39, 3.88, 32.07], [-1.38, 3.17, 31.88]], "relaxed_positions_A": [[-5.75, 2.34, 6.52], [-10.1, 0.66, 8.64], [-8.07, 3.38, 8.11], [-5.76, 5.1, 9.45], [-7.97, 1.52, 10.41], [-9.31, 3.66, 11.77], [-5.61, 7.07, 11.77], [-7.94, 5.68, 13.2], [-5.96, 2.12, 13.87], [-9.27, 0.0, 15.32], [-8.33, 3.56, 15.32], [-5.96, 5.0, 16.76], [-7.94, 1.44, 17.44], [-9.27, 3.56, 18.88], [-5.57, 0.0, 18.88], [-7.94, 5.68, 20.32], [-5.96, 2.12, 21.0], [-9.27, 0.0, 22.44], [-8.33, 3.56, 22.44], [-5.96, 5.0, 23.88], [-7.94, 1.44, 24.56], [-9.39, 3.41, 25.9], [-5.52, 0.0, 26.08], [-7.91, 5.51, 27.08], [-5.51, 2.19, 28.46], [-8.6, 0.34, 29.12], [-8.09, 3.66, 29.52], [-6.68, 6.11, 30.61], [-1.11, 2.34, 6.52], [-5.47, 0.66, 8.64], [-3.44, 3.38, 8.11], [-1.12, 5.1, 9.45], [-3.34, 1.52, 10.41], [-4.68, 3.66, 11.77], [-0.97, 7.07, 11.77], [-3.31, 5.68, 13.2], [-1.32, 2.12, 13.87], [-4.63, 0.0, 15.32], [-3.7, 3.56, 15.32], [-1.32, 5.0, 16.76], [-3.31, 1.44, 17.44], [-4.63, 3.56, 18.88], [-0.94, 0.0, 18.88], [-3.31, 5.68, 20.32], [-1.32, 2.12, 21.0], [-4.63, 0.0, 22.44], [-3.7, 3.56, 22.44], [-1.32, 5.0, 23.88], [-3.31, 1.44, 24.56], [-4.73, 3.42, 25.93], [-1.01, -0.0, 26.08], [-3.29, 5.46, 27.26], [-1.18, 2.2, 28.38], [-4.32, 6.88, 29.34], [-3.36, 3.13, 30.62], [-1.57, 5.87, 30.47], [-10.38, 2.34, 6.52], [-0.83, 0.66, 8.64], [-12.71, 3.38, 8.11], [-10.39, 5.1, 9.45], [-12.6, 1.52, 10.41], [-0.04, 3.66, 11.77], [-10.24, 7.07, 11.77], [-12.58, 5.68, 13.2], [-10.59, 2.12, 13.87], [0.0, 0.0, 15.32], [-12.96, 3.56, 15.32], [-10.59, 5.0, 16.76], [-12.58, 1.44, 17.44], [0.0, 3.56, 18.88], [-10.2, 0.0, 18.88], [-12.58, 5.68, 20.32], [-10.59, 2.12, 21.0], [0.0, 0.0, 22.44], [-12.96, 3.56, 22.44], [-10.59, 5.0, 23.88], [-12.58, 1.44, 24.56], [-0.18, 3.41, 25.94], [-10.24, 7.11, 26.04], [-12.58, 5.48, 27.33], [-10.48, 2.17, 28.3], [-12.83, 0.71, 28.71], [-12.91, 3.91, 29.98], [-10.31, 5.57, 30.45], [-4.2, 1.96, 51.1], [-7.28, 1.45, 50.9], [-6.03, 4.06, 50.44], [-4.17, 3.72, 50.23], [-9.12, 3.75, 50.26], [-4.05, 0.39, 50.04], [-10.87, 5.76, 50.62], [-7.7, 6.11, 49.7], [-7.61, 4.32, 49.31], [-9.5, 0.85, 49.12], [-7.52, 0.88, 49.29], [-5.52, 0.32, 48.9], [-4.32, 3.17, 48.53], [-6.98, 2.58, 48.34], [-6.08, 4.96, 47.76], [-8.71, 4.42, 47.61], [-7.54, 0.04, 47.11], [-5.6, 6.62, 46.85], [-10.59, 6.54, 46.91], [-5.61, 3.17, 46.85], [-5.3, 1.4, 46.48], [-9.31, 1.98, 46.38], [-9.14, 0.19, 45.94], [-4.12, 3.94, 45.93], [-9.15, 3.86, 45.91], [-7.1, 3.29, 45.59], [-5.93, 6.04, 45.17], [-8.56, 5.55, 45.04], [-7.67, 0.79, 44.44], [-10.3, 0.3, 44.32], [-9.13, 3.05, 43.89], [-7.11, 2.51, 43.61], [-5.18, 2.41, 43.61], [-7.07, 6.16, 43.57], [-6.91, 4.37, 43.11], [-3.92, 4.98, 43.09], [-10.7, 3.2, 42.64], [-5.65, 6.95, 42.59], [-10.67, 6.85, 42.59], [-8.65, 6.3, 42.31], [-7.49, 1.93, 41.89], [-10.11, 1.44, 41.76], [-9.22, 3.8, 41.16], [-4.9, 3.31, 41.04], [-10.68, 6.07, 40.61], [-8.66, 5.52, 40.34], [-6.73, 5.42, 40.34], [-8.62, 2.05, 40.29], [-8.46, 0.26, 39.83], [-5.47, 0.87, 39.81], [-5.3, 6.21, 39.36], [-7.2, 2.84, 39.31], [-5.27, 2.73, 39.31], [-10.2, 2.19, 39.03], [-9.04, 4.94, 38.61], [-4.71, 4.45, 38.48], [-10.77, 6.82, 37.89], [-6.45, 6.33, 37.76], [-5.28, 1.95, 37.33], [-10.17, 1.39, 37.03], [-8.25, 1.31, 37.02], [-10.2, 5.05, 36.99], [-10.02, 3.26, 36.55], [-7.04, 3.91, 36.51], [-6.78, 2.14, 36.09], [-8.78, 5.84, 36.02], [-6.82, 5.8, 36.04], [-4.85, 5.23, 35.76], [-10.62, 0.84, 35.33], [-6.3, 0.35, 35.17], [-5.4, 2.74, 34.61], [-8.09, 2.31, 34.52], [-6.91, 4.95, 33.96], [-4.96, 4.46, 33.68], [-9.89, 4.31, 33.63], [-4.79, 1.0, 33.61], [-4.68, 6.32, 33.24], [-8.64, 6.88, 33.16], [-8.44, 5.1, 32.68], [-10.34, 1.67, 32.69], [-8.29, 1.64, 32.86], [-6.39, 1.31, 32.62], [-4.9, 3.8, 31.98], [-8.15, 3.24, 31.75], [-11.15, 1.96, 51.1], [-0.32, 1.45, 50.9], [-12.98, 4.06, 50.44], [-11.12, 3.72, 50.23], [-2.17, 3.75, 50.26], [-11.0, 0.39, 50.04], [-3.92, 5.76, 50.62], [-0.75, 6.11, 49.7], [-0.66, 4.32, 49.31], [-2.54, 0.85, 49.12], [-0.57, 0.88, 49.29], [-12.47, 0.32, 48.9], [-11.27, 3.17, 48.53], [-13.93, 2.58, 48.34], [-13.03, 4.96, 47.76], [-1.76, 4.42, 47.61], [-0.59, 0.04, 47.11], [-12.55, 6.62, 46.85], [-3.64, 6.54, 46.91], [-12.56, 3.17, 46.85], [-12.25, 1.4, 46.48], [-2.36, 1.98, 46.38], [-2.19, 0.19, 45.94], [-11.07, 3.94, 45.93], [-2.2, 3.86, 45.91], [-0.15, 3.29, 45.59], [-12.88, 6.04, 45.17], [-1.61, 5.55, 45.04], [-0.72, 0.79, 44.44], [-3.35, 0.3, 44.32], [-2.18, 3.05, 43.89], [-0.16, 2.51, 43.61], [-12.13, 2.41, 43.61], [-0.12, 6.16, 43.57], [-13.86, 4.37, 43.11], [-10.87, 4.98, 43.09], [-3.75, 3.2, 42.64], [-12.6, 6.95, 42.59], [-3.72, 6.85, 42.59], [-1.7, 6.3, 42.31], [-0.53, 1.93, 41.89], [-3.16, 1.44, 41.76], [-2.27, 3.8, 41.16], [-11.85, 3.31, 41.04], [-3.73, 6.07, 40.61], [-1.71, 5.52, 40.34], [-13.68, 5.42, 40.34], [-1.67, 2.05, 40.29], [-1.51, 0.26, 39.83], [-12.43, 0.87, 39.81], [-12.25, 6.21, 39.36], [-0.25, 2.84, 39.31], [-12.22, 2.73, 39.31], [-3.25, 2.19, 39.03], [-2.09, 4.94, 38.61], [-11.66, 4.45, 38.48], [-3.82, 6.82, 37.89], [-13.4, 6.33, 37.76], [-12.23, 1.95, 37.33], [-3.24, 1.39, 37.02], [-1.32, 1.3, 37.03], [-3.27, 5.05, 36.99], [-3.08, 3.26, 36.57], [-0.1, 3.89, 36.57], [-13.74, 2.13, 36.13], [-1.82, 5.83, 36.04], [-13.77, 5.77, 36.06], [-11.78, 5.2, 35.76], [-3.65, 0.91, 35.27], [-13.28, 0.34, 35.2], [-12.35, 2.71, 34.64], [-1.12, 2.3, 34.52], [-13.8, 4.92, 34.12], [-11.8, 4.39, 33.7], [-3.02, 4.32, 33.88], [-11.75, 0.96, 33.68], [-11.68, 6.28, 33.3], [-1.74, 6.75, 33.4], [-1.47, 4.91, 33.07], [-3.36, 1.57, 32.44], [-1.29, 1.44, 32.94], [-13.38, 1.19, 32.54], [-12.43, 3.83, 32.08], [-1.43, 3.17, 31.93]], "largest_force_eV_per_A": 0.047}, "notes_on_the_results": {"warnings": ["The slab of Ta₂O₅ carries a field, by which its levels are put 0.13 eV higher at the interface than in its middle. The values are less sure for that.", "The joined cell has rearranged, moving an atom of Ag in AgYTe₂ by 1.5 Å, and another search could end elsewhere.", "Alone, the slab of Ta₂O₅ has rearranged, moving an atom of O by 1.2 Å. Its bare levels are that slab's, and the work is measured against it."]}, "run_times": ["structure search with the learned potential PET-MAD and D3 (252 atoms): 721 s on 16 vCPUs (AMD EPYC).", "r²SCAN+rVV10 potentials and edges of a bulk crystal in our DFT code, 2 runs (8 to 14 atoms): 6 to 9 s each on 16 vCPUs (AMD EPYC, Intel Xeon).", "HSE06 band edges of a bulk crystal in our DFT code, 2 runs (8 to 14 atoms): 10 to 19 s each on 16 vCPUs (AMD EPYC).", "r²SCAN+rVV10 relaxation of a slab in our DFT code, 3 runs (84 to 252 atoms): 146 to 1,001 s each on 16 vCPUs (AMD EPYC, Intel Xeon).", "r²SCAN+rVV10 single point of a slab in our DFT code (252 atoms): 336 s on 60 vCPUs (Intel Xeon).", "r²SCAN+rVV10 single point of a slab in our DFT code, 2 runs (84 to 168 atoms): 193 to 204 s each on 16 vCPUs (Intel Xeon)."]}